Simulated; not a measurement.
{"model": "It's a periodic stack at 0 K, which starts as one domain with abrupt, coherent interfaces, though the search may move their outermost anions. One slab of the electrode joins the film's top to the next image's bottom, which shorts the capacitor. The cell's area is 45.3 Å², each plane has 4 of the film's cations, and the electrodes are strained onto it. The alloy is one ordered arrangement, with the same composition in every layer, so its gap can differ from a random alloy's. Unless a change is named, the film starts stoichiometric, with each face ending in a whole plane of O, one for each outermost cation. Its polar axis is at about 55° to its normal. Polarisation is counted from the cubic fluorite's, with every O kept between its two planes of cations.", "method": "Plane-wave PAW DFT in VASP 6.6.1 at 520 eV, with 4 irreducible k-points, Gaussian smearing of 0.15 eV and no spin. For each face the learned potential PET-MAD proposed structures, from a basin-hopping search of the registry and the outermost atoms' places, at one orientation of the electrode. Where it found several low ones, they were ranked by three DFT steps each, in a film of 4 cation planes whose middle was held as in the bulk. The whole stack's atoms and its third cell vector were then relaxed in r²SCAN+rVV10, with PET-MAD proposing the steps. Every other method is a single point on that structure. In that relaxed stack PET-MAD tried 2 anions to take. After three DFT steps its best starts had 0.00 eV (where the defect left its sort of site) and 0.55 eV (from the unrelaxed site) (where the defect left its sort of site) over the one that was relaxed in r²SCAN+rVV10, as a neutral cell. The defect repeats every 45 Å² (2.2×10¹⁴ cm⁻²), with its nearest image 7.1 Å away. A defect can trade electrons with the electrodes, and a charged one is then a sheet of charge, which can cost more than a dilute one would. The O goes to O₂ at 0 K, with no zero-point energy or correction of the molecule's binding. Where atoms took each other's sites, the defect is given where it ended. The emptied site is carried with the cation planes beside it. The bands' shifts are those of the electrostatic potential at the cations. A barrier is the distance from the Fermi level to the film's band edge, extrapolated to its outermost cations along the straight line of the electrostatic potential at its middle's atoms, whose slope is the field. In a polar (001) fluorite that line is fitted with a tail from each face, which falls to 31% a plane, so its field is the one that the middle would have without the faces' distortions. r²SCAN+rVV10's edges are those of a crystal that repeats the film's middle, on a Γ-centred mesh and without spin–orbit coupling. A layer's offset is null where it lacks a fifth or more of the bulk's anions.", "known_errors": "These energies have no measured values to be checked against. Faces of nearly the same energy can have very different barriers, and the search can miss a lower one. Between HfO₂, Hf₀.₅Zr₀.₅O₂ and ZrO₂ on one electrode, beyond the usual shift between those films, 30% of the barriers differed by over 0.25 eV (14% of their mean), and the worst by 2.5 eV, which can reverse the change on switching. So such a difference may come from the face that was found, and not from the film or electrode.", "numerical_checks": "The relaxation took 10 DFT points, and left a largest force of 0.029 eV/Å. A single point with spin ended with no moment over 0.05 µB.", "doubts": ["Some of these results are doubtful; see the notes after them."], "the_film's_bulk": {"lattice": "stress-free", "atoms_in_its_cell": 12, "that_cell's_r²SCAN+rVV10_edges_A": [5.245, 5.035, 5.057], "angles_deg": [90.0, 90.0, 90.0], "gaps_eV": {"r²SCAN+rVV10": 4.59, "PBEsol": 4.03, "LDA": 3.97, "RPBE": 4.14, "TASK": 5.33, "HSE06": 5.75}, "the_polar_phase's_r²SCAN+rVV10_polarisation_across_the_film_uC_per_cm2": 31.9, "its_PBEsol_optical_permittivity": 5.31}, "the_electrodes": {"crystal": "fcc Pt", "face": "Pt(111)", "r²SCAN+rVV10_bulk_a_b_c_A": [3.935, 3.935, 3.935], "principal_strains_to_fit_the_film_percent": [-0.5, -3.1], "atomic_planes": 5, "atoms_in_its_first_plane": {"Pt": 7}}, "without_the_defect": {"outcome": "It stays polar, with 100% of the bulk's polarisation across its middle.", "r²SCAN+rVV10_barriers_at_the_bottom_and_top_eV": {"for_electrons": [2.4, 2.41], "for_holes": [2.19, 2.18]}, "r²SCAN+rVV10_upward_field_MV_per_cm": 0.1}, "r²SCAN+rVV10_surroundings": {"the_emptied_site": {"height_above_the_bottom_cation_plane_A": 15.24, "its_nearest_atoms_before_A": "Hf 2.11; Zr 2.17; Zr 2.17; Pt 2.48; O 2.49; O 2.67; O 2.69; O 2.80", "and_after_A": "O 2.14; Hf 2.16; Zr 2.26; Zr 2.35; Pt 2.44; Pt 2.53; O 2.62; O 2.66"}, "electrons_that_the_electrode's_own_atoms_gain_at_the_bottom_and_top_by_Bader": [0.02, 0.88], "cation_planes_from_the_bottom": {"height_A": [0.0, 2.94, 5.89, 8.84, 11.79, 14.72], "cations'_offset_above_their_layer's_anions_A": [0.12, 0.16, 0.16, 0.16, 0.16, 0.3], "that_offset_in_the_bulk_A": [0.17, 0.17, 0.17, 0.17, 0.17, 0.17], "states_at_the_Fermi_level_per_eV_and_cation": [0.029, 0.0019, 0.00011, 0.00015, 0.0027, 0.048], "cations'_mean_Bader_charge_e": [2.62, 2.67, 2.67, 2.67, 2.67, 2.51], "that_offset_without_the_defect_A": [0.13, 0.17, 0.17, 0.17, 0.17, 0.23], "the_defect's_shift_of_the_bands_against_the_Fermi_level_eV": [-0.08, -0.1, -0.15, -0.2, -0.31, -0.22]}}, "r²SCAN+rVV10_structure": {"formula": "O47Hf12Zr12Pt35", "cell_A": [[-3.486, 6.227, 0.0], [-7.27, 0.0, 0.0], [-2.04, -2.366, 29.956]], "only_these_atoms_are_printed": "those within 4.5 Å of the defect", "the_emptied_site_x_y_z_A": [-10.4, 6.1, 15.24], "atoms_x_y_z_A": "O -5.53 0.92 11.55; Zr -7.35 1.82 11.76; Zr -8.70 5.00 11.85; Hf -5.20 5.10 11.97; O -1.90 0.99 12.66; O -3.24 5.01 12.82; O -4.33 2.48 13.31; O -8.02 5.76 13.81; O -6.94 1.57 13.95; O -5.33 5.21 14.14; O -8.92 3.23 14.20; Zr -3.58 3.88 14.61; Hf -7.12 4.04 14.66; Zr -1.51 1.04 14.75; Hf -5.18 1.10 14.85; O -3.31 1.73 15.38; O -5.41 3.13 15.43; Pt -7.38 5.13 17.15; Pt -4.73 6.01 17.19; Pt -7.94 2.46 17.24; Pt -2.70 4.26 17.25; Pt -5.94 0.63 17.34; Pt -5.38 3.37 17.49"}, "notes_on_the_results": {"doubts": ["In this stack, the bottom electrode's planes 1 and 2, counted from the film, slid over the next by up to 0.8 Å, out of its crystal's stacking.", "In this stack, the top electrode's planes 1 and 2, counted from the film, slid over the next by up to 0.7 Å, out of its crystal's stacking.", "In the capacitor that it's compared with, the bottom electrode's planes 1 and 2, counted from the film, slid over the next by up to 0.7 Å, out of its crystal's stacking.", "In the capacitor that it's compared with, the top electrode's planes 1 and 2, counted from the film, slid over the next by up to 0.7 Å, out of its crystal's stacking.", "The vacancy has moved from the sort of site that it was made on, which a neighbour filled, so its energy and surroundings are those of the site where it ended.", "At one face or both, the electrode's atoms moved by a median of up to 0.4 Å against the film, so the energy includes its sliding or rearranging."]}, "run_times": ["r²SCAN+rVV10 relaxation of the film's bulk crystal in VASP (12 atoms): 830 s on 32 vCPUs (AMD EPYC).", "r²SCAN+rVV10, PBEsol, LDA, RPBE, TASK band edges of the film's bulk crystal in VASP (12 atoms): 117 s on 32 vCPUs (AMD EPYC).", "HSE06 band edges of the film's bulk crystal in VASP (12 atoms): 3,415 s on 32 vCPUs (AMD EPYC).", "r²SCAN+rVV10 Berry phases and PBEsol optical permittivity of the film's bulk crystal in VASP (12 atoms): 938 s on 32 vCPUs (AMD EPYC).", "r²SCAN+rVV10 relaxation of an electrode's bulk crystal in VASP (4 atoms): 309 s on 16 vCPUs (AMD EPYC).", "r²SCAN+rVV10 relaxation and single points of a molecule in VASP (2 atoms): 313 s on 16 vCPUs (AMD EPYC).", "search for an interface's structure with the learned potential PET-MAD, 2 runs (71 atoms): 346 to 408 s each on 32 vCPUs (AMD EPYC, Intel Xeon).", "first relaxation of a capacitor with the learned potential PET-MAD, 4 runs (83 to 107 atoms): 16 to 18 s each on 8 vCPUs (AMD EPYC).", "r²SCAN+rVV10 relaxation of a capacitor in VASP, with steps from PET-MAD, 10 runs (83 to 107 atoms): 1,013 to 5,873 s each on 32 vCPUs (AMD EPYC, Intel Xeon).", "search for a defect's site with the learned potential PET-MAD (107 atoms): 111 s on 32 vCPUs (Intel Xeon).", "r²SCAN+rVV10 single point of a capacitor in VASP, with Bader charges by critic2, 2 runs (106 to 107 atoms): 837 to 1,330 s each on 32 vCPUs (AMD EPYC).", "PBEsol, LDA, RPBE single points of a capacitor in VASP, 2 runs (106 to 107 atoms): 1,001 to 1,374 s each on 32 vCPUs (AMD EPYC, Intel Xeon).", "PBEsol single point of a capacitor in VASP, 2 runs (106 to 107 atoms): 958 to 1,049 s each on 32 vCPUs (Intel Xeon).", "r²SCAN+rVV10 single point of a capacitor with spin in VASP, 2 runs (106 to 107 atoms): 2,291 to 2,307 s each on 32 vCPUs (AMD EPYC, Intel Xeon).", "TASK single point of a capacitor in VASP (107 atoms): 1,055 s on 32 vCPUs (AMD EPYC).", "r²SCAN+rVV10 band edges and Berry phase of a crystal that repeats the film's middle in VASP (12 atoms): 81 s on 32 vCPUs (AMD EPYC)."]}